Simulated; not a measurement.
{"film": "amorphous InGaZnO₄ (cooled at 3 K/ps)", "defect": "an added N₂ molecule", "series": "N₂ molecules in amorphous InGaZnO₄ (cooled at 3 K/ps), from site to site", "method": "Plane-wave PAW DFT in our DFT code, at the one k-point (¼, ¼, ¼) and at the film's own fixed lattice. r²SCAN found the structures, with the middle of a smooth cutoff at 330 eV in the searches and then at 540 eV. HSE06, DD-PBE0 and HISS are single points at those structures, at 510 eV. DD-PBE0 has 1/ε∞ = 0.275 of exact exchange, by the film's calculated ε∞, and HISS is a double range-separated hybrid. An even number of electrons was relaxed without spin, and then tested for a lower magnetic state in r²SCAN, but not in the hybrids. \"HSE06, relaxed\" is no single point, but has each structure converged again in HSE06. At each charge DFT relaxed starting structures about the site. Where a first round of those gave a form of the wanted sort, with an even number of electrons, a learned potential proposed more. The lowest form of that sort was taken, which needn't be the lowest in the cell. Where hops were searched, it then settled, step by step, into any lower minimum that it reaches with its charge kept, either over less than 0.2 eV or, if that minimum is no hop away, by a way no higher than its lowest hop. The film wasn't annealed about it. Only whole, neutral N₂ was searched. The first starts lay within about 3.5 Å of the chosen O, and were followed wherever they relaxed to. No dispersion correction was added, which would lower a molecule's energy in the film. Its turning and rattling are treated as harmonic vibrations, which is crude in a wide void. A hop moves the defect by over 1.5 Å, or changes which anions are bonded to each other. It keeps its charge all the way, and in r²SCAN has a barrier back of at least 0.15 eV. Ways on which the charge leaves for a band weren't aimed at, and don't count. A hop may only cross the void that it's in, and leaving that can take several times as much, so the lowest doesn't show how mobile it is. It starts beside its cell's widest void, so the barriers to leaving that are probably higher than those between narrower places. A hop's barrier is r²SCAN's highest saddle over the start, with no zero-point energy or correction for images. Where it has several, those within 0.1 eV of that one were tested too, and some lower ones, as where its prefactor is large. Its rate adds the waiting time over any of them that lengthens the wait by a quarter or more in some method. An untested one may still be the slowest. A rate is along that one way, and counts no time in any minimum but the start. A hop's end may fall further. A single hop may be undone, so these aren't the activation energies of diffusion. Climbing-image nudged elastic bands (NEBs) ran towards the likeliest neighbouring minima. A saddle was sought at each hump, and any that converged was relaxed down both sides, until saddles, or NEBs with no hump, joined the two ends, or a few rounds had run. The lowest hops found are given, with each sort of end in turn. Rates are from harmonic transition-state theory with quantum modes and no thermal expansion, times Skodje and Truhlar's tunnelling factor for a parabolic barrier. A prefactor is one saddle's rate divided by exp(−barrier/kT), so it includes the zero-point energy, which the barrier leaves out. Every method's rate has r²SCAN's prefactor, in which any other mode within 15 cm⁻¹ of zero counts as 15. The modes are the whole cell's, at the lower cutoff. Structures and charges are r²SCAN's. A way that was still unjoined after a few rounds of NEBs was dropped, unless those put it under every joined hop, in which case more were run. In, Ga and Zn count as bonded to O, F or N within 2.65, 2.35 and 2.5 Å, and to Cl within 0.35 more. Two anions are bonded within 2.1 Å, or 2.3 with Cl. A metal's count of O leaves out an added O₂. Its bond to O is broken or made if it passes that length by 0.15 Å on both sides.", "film's_making": "The film is modelled by 8 cubic, periodic and stoichiometric cells of 168 atoms, with no surface and no hydrogen of their own. A learned potential cooled each from a melt, at 3 K/ps from 1,900 to 700 K, at no pressure. r²SCAN relaxed the cells to zero pressure, though a cube keeps a shear stress of about 1 GPa, and aged them: it put a vacancy (neutral, and +2) or a proton at each O, or a hydride beside each metal atom, relaxed, undid that and relaxed again, and kept any form that was over 0.04 eV lower with no O–O or metal–metal bond. A wider search can still find lower ones. A sputtered or ALD film isn't made so, and its structure may differ.", "known_errors": "At 14 sites of seven such defects in two compositions, r²SCAN's search was repeated with about twice the starts and paths. Two, of F and Cl in an O's place, found lower starts and hadn't ended. Of the others' 14 lowest barriers, eight stayed within 0.05 eV, and six fell, by 3 to 23%, so a lower hop is often missed. Converged again in cells four times as large, in r²SCAN at the lower cutoff, 13 barriers moved by 0.06 eV (root mean square; 4% of their mean), and one of them by about 20%. Another, which moves 26 atoms, didn't converge there. At the same structures, 94 r²SCAN barriers, none of them O₂'s, differed in VASP by 0.05 eV (root mean square; 4% of their mean), and the oxide ion's by 9%. Against the RPA at the same structures, 131 barriers of F, Cl, N₂ and the oxide ion differed by 8% in r²SCAN, 4% in HSE06, 5% in DD-PBE0 and 14% in HISS (root mean squares, over their mean of 1.3 eV). These defects' prefactors weren't tested, and nor was the harmonic approximation.", "lab_check": "We know of no measured barrier or rate that is surely this defect's, so these values are unchecked.", "cell": {"atoms": "In24 Ga24 Zn24 O96", "side_Å": 12.9, "film's_density_g/cm³": 5.88}, "site": "cell 7, site 129, an O that was chosen beside its cell's widest void", "charges": [{"charge": "0", "start": {"it_is": "an N₂ molecule", "bonds": ["N–N at 1.094 Å"], "its_anions": [{"atom": "N", "its_metals_(and_how_many_O_each_has)": "none", "Bader_charge_e": -0.02}, {"atom": "N", "its_metals_(and_how_many_O_each_has)": "none", "Bader_charge_e": -0.07}]}, "search": "12 relaxations at neighbouring places, 10 NEBs and 9 saddles, some of which may be the same", "hops": [{"hop": "N₂ moves to another place", "its_move_Å": 4.48, "saddles_on_the_way": 1, "film's_change": {"furthest_move": "N by 4.74 Å", "move_over_0.5_Å": "2 N, 1 Zn and 2 O", "bonds_broken": "2 Zn–O"}, "saddle": {"its_unstable_mode_moves_most": "N", "bonds": ["N–N at 1.102 Å"], "its_anions": [{"atom": "N", "its_metals_(and_how_many_O_each_has)": "none", "Bader_charge_e": -0.09}, {"atom": "N", "its_metals_(and_how_many_O_each_has)": "none", "Bader_charge_e": -0.07}], "atoms_within_3.5_Å_of_the_moving_N_xyz": "N 0.00 0.00 0.00; N -0.76 0.04 -0.80; O 0.70 -2.29 0.16; Zn -1.20 -1.56 1.67; O 0.34 2.58 -0.34; Ga 1.23 1.65 -1.66; Zn 2.28 -1.50 -0.64; O 2.56 0.41 -1.39; Ga -1.59 2.48 0.15; O -2.76 1.18 0.27; O -2.41 -1.94 0.17; O 0.84 1.18 2.75; Ga 0.99 2.69 1.53; O -1.90 -0.14 2.68; In -0.88 -3.01 -1.08; O -0.76 -1.74 -2.75; O 0.31 1.19 -3.19; O -0.98 2.76 1.86", "imaginary_wavenumber_cm⁻¹": 58}, "end": {"it_is": "an N₂ molecule", "bonds": ["N–N at 1.099 Å"], "its_anions": [{"atom": "N", "its_metals_(and_how_many_O_each_has)": "Zn at 2.29 Å (3 O)", "Bader_charge_e": -0.06}, {"atom": "N", "its_metals_(and_how_many_O_each_has)": "none", "Bader_charge_e": -0.09}]}, "end_over_the_start_eV": {"r²SCAN": 0.48, "HSE06": 0.58, "DD-PBE0": 0.59, "HISS": 0.6}, "barrier_eV": {"r²SCAN": 1.29, "HSE06": 1.34, "DD-PBE0": 1.34, "HISS": 1.33, "HSE06, relaxed": 1.34}, "barrier's_range_across_methods": {"eV": 0.06, "percent_of_their_mean": 4}, "zero-point_change_eV": 0.02, "rates": {"100 °C": {"prefactor_THz": 2.8, "log10_of_the_rate_per_second": {"r²SCAN": -4.9, "HSE06": -5.6, "DD-PBE0": -5.6, "HISS": -5.5, "HSE06, relaxed": -5.7}, "range_in_decades": 0.7}, "250 °C": {"prefactor_THz": 3.2, "log10_of_the_rate_per_second": {"r²SCAN": 0.1, "HSE06": -0.4, "DD-PBE0": -0.4, "HISS": -0.3, "HSE06, relaxed": -0.4}, "range_in_decades": 0.5}, "400 °C": {"prefactor_THz": 3.3, "log10_of_the_rate_per_second": {"r²SCAN": 2.9, "HSE06": 2.5, "DD-PBE0": 2.5, "HISS": 2.6, "HSE06, relaxed": 2.5}, "range_in_decades": 0.4}}, "notes": ["At the end, relaxing in HSE06 led to another structure, with a move of 1.0 Å, so that has no value."]}], "barriers_of_the_other_hops_that_were_found,_in_r²SCAN_at_the_lower_cutoff_eV": [2.5]}], "note_on_the_runs": "A run of rough relaxations has up to four, with the time of all and the steps of the longest.", "run_times": ["rough r²SCAN relaxations of a search, in our DFT code, 3 runs (170 atoms): 530 to 881 s each on 4 vCPUs (AMD EPYC).", "rough r²SCAN bands, with their saddles and descents, in our DFT code, 10 runs (170 atoms): 831 to 3,830 s each on 4 vCPUs (AMD EPYC, Intel Xeon).", "r²SCAN saddle search and single point, in our DFT code (170 atoms): 259 s on 8 vCPUs (AMD EPYC).", "single points in HSE06, DD-PBE0, HISS, with the search for lower states, in our DFT code, 2 runs (170 atoms): 40 to 41 s each on one H100.", "HSE06 saddle search and single point, in our DFT code (170 atoms): 46 s on one H100.", "r²SCAN relaxation and single point, in our DFT code (170 atoms): 511 s on 8 vCPUs (Intel Xeon).", "HSE06 relaxation and single point, in our DFT code (170 atoms): 31 s on one H100.", "the whole cell's rough r²SCAN force constants, by finite differences, in our DFT code, 2 runs (170 atoms): 198 to 217 s each on one H100."]}